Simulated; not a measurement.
{"series": "Ag clusters on bare wurtzite ZnO(10-10)", "what_changes": "the number of atoms", "about": "These values are gathered from the members' own records, and the series may have further members that aren't given here. A pair of members is compared in the methods that have both. The methods disagree on it if two put it in opposite orders, each by more than any stated margin, and it's otherwise too close to tell if one is within that margin. Signs are counted likewise. A percentage is null where the mean size is within the margin. Agreement between methods doesn't show that they're right.", "quantities": [{"quantity": "binding of the last atom, against a lone adatom, in eV", "methods_and_checks": ["Slab DFT in our DFT code, on the lowest flat and heaped clusters that a search with learned potentials and DFT found. Each semilocal method relaxed those, and any hybrid's or VASP's values are single points. A positive binding is a gain. One that breaks or much stretches a bond of the slab counts as reacted, and is used only where no other was found, or where most clusters react. A cluster is heaped if an atom sits on top of others, or stands over 1.2 Å above one and clearly further from the slab, so an upright one counts. Any other is called flat, and can be tilted, puckered or even three-dimensional. Either may be a saddle. This method missed our own marks against measurements. In r²SCAN+rVV10, dimers' binding on metals had a median error of 47% (0.09 eV; always guessing the measured median gives 34%), too strong in 6 of 14, with the right sign in 10 of 11 changes over 0.1 eV. Lone atoms' binding, nearly all on metals, had a median error of 26% (0.53 eV; always guessing the measured median gives 15%), too strong in 21 of 26, with the right sign in 48 of 62 changes over 0.1 eV. Whether the flat cluster of six is the lower gave the observed wetting in 50 of 59 pairs, and wrongly said 'wets' in 9 and 'does not wet' in 0, while guessing that metals alone are wetted gets 50. No nitride, silica or passivated face was among these. The search can miss a form's lowest cluster, and the slab, its mesh or a sheet's cell can be too small. A search of twice the effort from another seed, on 25 random pairs whose surface mostly stays intact, ended over 0.1 eV lower for 8 of 129 structures and as much higher for 1 (by at most 1.2 eV, or 11% of that one's binding against free atoms). It found 6 forms that the first hadn't, and missed 3. With a denser mesh (and a metal one layer thicker) or a wider sheet, the binding per atom of 12 clusters of four against free atoms moved by at most 0.09 eV (2%). Heaped less flat moved by at most 0.11 eV (10% of its mean size), but for one case whose new search missed the lowest heap, by 2.0 eV."], "members": [{"member": "2 atoms", "r²SCAN+rVV10": 1.54, "PBEsol": 1.64, "rev-vdW-DF2": 1.44, "HSE06+D3(BJ)": 1.53}, {"member": "3 atoms", "r²SCAN+rVV10": 0.63, "PBEsol": 0.79, "rev-vdW-DF2": 0.56}, {"member": "4 atoms", "r²SCAN+rVV10": 1.29, "PBEsol": 1.25, "rev-vdW-DF2": 1.16}, {"member": "5 atoms", "r²SCAN+rVV10": 1.05, "PBEsol": 1.25, "rev-vdW-DF2": 0.99}, {"member": "6 atoms", "r²SCAN+rVV10": 1.05, "PBEsol": 1.0, "rev-vdW-DF2": 0.95}], "agreement": {"margin": 0.05, "all methods": {"on_each_member's_sign": {"agree": 5, "disagree": 0}, "on_each_pair's_order": {"agree": 8, "disagree": 0, "too_close_to_tell": 2}}, "PBEsol against r²SCAN+rVV10": {"on_each_member's_sign": {"agree": 5, "disagree": 0}, "on_each_pair's_order": {"agree": 8, "disagree": 0, "too_close_to_tell": 2}, "mean_difference": 0.074, "mean_absolute_difference_as_percent_of_the_mean_size": 9.9, "mean_absolute_difference_in_changes_between_members_as_percent_of_their_mean_size": 34.0}, "rev-vdW-DF2 against r²SCAN+rVV10": {"on_each_member's_sign": {"agree": 5, "disagree": 0}, "on_each_pair's_order": {"agree": 9, "disagree": 0, "too_close_to_tell": 1}, "mean_difference": -0.092, "mean_absolute_difference_as_percent_of_the_mean_size": 8.3, "mean_absolute_difference_in_changes_between_members_as_percent_of_their_mean_size": 8.3}}}, {"quantity": "energy per atom over the bulk metal, in eV", "methods_and_checks": ["Slab DFT in our DFT code, on the lowest flat and heaped clusters that a search with learned potentials and DFT found. Each semilocal method relaxed those, and any hybrid's or VASP's values are single points. A positive binding is a gain. One that breaks or much stretches a bond of the slab counts as reacted, and is used only where no other was found, or where most clusters react. A cluster is heaped if an atom sits on top of others, or stands over 1.2 Å above one and clearly further from the slab, so an upright one counts. Any other is called flat, and can be tilted, puckered or even three-dimensional. Either may be a saddle. This method missed our own marks against measurements. In r²SCAN+rVV10, dimers' binding on metals had a median error of 47% (0.09 eV; always guessing the measured median gives 34%), too strong in 6 of 14, with the right sign in 10 of 11 changes over 0.1 eV. Lone atoms' binding, nearly all on metals, had a median error of 26% (0.53 eV; always guessing the measured median gives 15%), too strong in 21 of 26, with the right sign in 48 of 62 changes over 0.1 eV. Whether the flat cluster of six is the lower gave the observed wetting in 50 of 59 pairs, and wrongly said 'wets' in 9 and 'does not wet' in 0, while guessing that metals alone are wetted gets 50. No nitride, silica or passivated face was among these. The search can miss a form's lowest cluster, and the slab, its mesh or a sheet's cell can be too small. A search of twice the effort from another seed, on 25 random pairs whose surface mostly stays intact, ended over 0.1 eV lower for 8 of 129 structures and as much higher for 1 (by at most 1.2 eV, or 11% of that one's binding against free atoms). It found 6 forms that the first hadn't, and missed 3. With a denser mesh (and a metal one layer thicker) or a wider sheet, the binding per atom of 12 clusters of four against free atoms moved by at most 0.09 eV (2%). Heaped less flat moved by at most 0.11 eV (10% of its mean size), but for one case whose new search missed the lowest heap, by 2.0 eV."], "members": [{"member": "2 atoms", "r²SCAN+rVV10": 1.04, "PBEsol": 1.08, "rev-vdW-DF2": 0.9}, {"member": "3 atoms", "r²SCAN+rVV10": 1.09, "PBEsol": 1.09, "rev-vdW-DF2": 0.95}, {"member": "4 atoms", "r²SCAN+rVV10": 0.94, "PBEsol": 0.98, "rev-vdW-DF2": 0.83}, {"member": "5 atoms", "r²SCAN+rVV10": 0.91, "PBEsol": 0.91, "rev-vdW-DF2": 0.79}, {"member": "6 atoms", "r²SCAN+rVV10": 0.88, "PBEsol": 0.91, "rev-vdW-DF2": 0.77}], "agreement": {"margin": 0.04, "all methods": {"on_each_member's_sign": {"agree": 5, "disagree": 0}, "on_each_pair's_order": {"agree": 7, "disagree": 0, "too_close_to_tell": 3}}, "PBEsol against r²SCAN+rVV10": {"on_each_member's_sign": {"agree": 5, "disagree": 0}, "on_each_pair's_order": {"agree": 7, "disagree": 0, "too_close_to_tell": 3}, "mean_difference": 0.022, "mean_absolute_difference_as_percent_of_the_mean_size": 2.3, "mean_absolute_difference_in_changes_between_members_as_percent_of_their_mean_size": 21.8}, "rev-vdW-DF2 against r²SCAN+rVV10": {"on_each_member's_sign": {"agree": 5, "disagree": 0}, "on_each_pair's_order": {"agree": 8, "disagree": 0, "too_close_to_tell": 2}, "mean_difference": -0.124, "mean_absolute_difference_as_percent_of_the_mean_size": 12.8, "mean_absolute_difference_in_changes_between_members_as_percent_of_their_mean_size": 16.4}}}, {"quantity": "heaped less flat, for the whole cluster (positive if flat is lower), in eV", "methods_and_checks": ["Slab DFT in our DFT code, on the lowest flat and heaped clusters that a search with learned potentials and DFT found. Each semilocal method relaxed those, and any hybrid's or VASP's values are single points. A positive binding is a gain. One that breaks or much stretches a bond of the slab counts as reacted, and is used only where no other was found, or where most clusters react. A cluster is heaped if an atom sits on top of others, or stands over 1.2 Å above one and clearly further from the slab, so an upright one counts. Any other is called flat, and can be tilted, puckered or even three-dimensional. Either may be a saddle. This method missed our own marks against measurements. In r²SCAN+rVV10, dimers' binding on metals had a median error of 47% (0.09 eV; always guessing the measured median gives 34%), too strong in 6 of 14, with the right sign in 10 of 11 changes over 0.1 eV. Lone atoms' binding, nearly all on metals, had a median error of 26% (0.53 eV; always guessing the measured median gives 15%), too strong in 21 of 26, with the right sign in 48 of 62 changes over 0.1 eV. Whether the flat cluster of six is the lower gave the observed wetting in 50 of 59 pairs, and wrongly said 'wets' in 9 and 'does not wet' in 0, while guessing that metals alone are wetted gets 50. No nitride, silica or passivated face was among these. The search can miss a form's lowest cluster, and the slab, its mesh or a sheet's cell can be too small. A search of twice the effort from another seed, on 25 random pairs whose surface mostly stays intact, ended over 0.1 eV lower for 8 of 129 structures and as much higher for 1 (by at most 1.2 eV, or 11% of that one's binding against free atoms). It found 6 forms that the first hadn't, and missed 3. With a denser mesh (and a metal one layer thicker) or a wider sheet, the binding per atom of 12 clusters of four against free atoms moved by at most 0.09 eV (2%). Heaped less flat moved by at most 0.11 eV (10% of its mean size), but for one case whose new search missed the lowest heap, by 2.0 eV."], "members": [{"member": "3 atoms", "r²SCAN+rVV10": 0.42, "PBEsol": 0.26, "rev-vdW-DF2": 0.24}, {"member": "4 atoms", "r²SCAN+rVV10": 0.67, "PBEsol": 0.5, "rev-vdW-DF2": 0.42, "HSE06+D3(BJ)": 0.47}, {"member": "5 atoms", "r²SCAN+rVV10": 0.58, "PBEsol": 0.49, "rev-vdW-DF2": 0.48}, {"member": "6 atoms", "r²SCAN+rVV10": 0.11, "PBEsol": -0.06, "rev-vdW-DF2": 0.06, "HSE06+D3(BJ)": -0.04}], "agreement": {"margin": 0.05, "all methods": {"on_each_member's_sign": {"agree": 3, "disagree": 1}, "on_each_pair's_order": {"agree": 5, "disagree": 1}}, "PBEsol against r²SCAN+rVV10": {"on_each_member's_sign": {"agree": 3, "disagree": 1}, "on_each_pair's_order": {"agree": 5, "disagree": 0, "too_close_to_tell": 1}, "mean_difference": -0.147, "mean_absolute_difference_as_percent_of_the_mean_size": 33.1, "mean_absolute_difference_in_changes_between_members_as_percent_of_their_mean_size": 13.6}, "rev-vdW-DF2 against r²SCAN+rVV10": {"on_each_member's_sign": {"agree": 4, "disagree": 0}, "on_each_pair's_order": {"agree": 5, "disagree": 1}, "mean_difference": -0.145, "mean_absolute_difference_as_percent_of_the_mean_size": 32.6, "mean_absolute_difference_in_changes_between_members_as_percent_of_their_mean_size": 37.0}, "HSE06+D3(BJ) against r²SCAN+rVV10": {"on_each_member's_sign": {"agree": 1, "disagree": 0, "too_close_to_tell": 1}, "on_each_pair's_order": {"agree": 1, "disagree": 0}, "mean_difference": -0.175, "mean_absolute_difference_as_percent_of_the_mean_size": 44.9, "mean_absolute_difference_in_changes_between_members_as_percent_of_their_mean_size": 8.9}}}]}